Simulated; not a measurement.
{"material": "F-43m BP(110) on Cc Cu₂GeSe₃(010)", "family": "junctions of semiconductors and insulators", "design": {"substrate": "Cu2GeSe3", "film": "BP", "fit": 1}, "method": "One abrupt interface between two stoichiometric slabs in vacuum, at 0 K, with the film strained to the substrate. Indices are on the axes of each space group's standard setting. Each crystal was relaxed beforehand in r²SCAN+rVV10 in VASP. The learned potential PET-MAD ranked its faces and endings, and with D3 chose the arrangement, and but for magnetic metals and some other magnets set the film's thinning and inner displacements and each slab's far face, which DFT holds as they are. r²SCAN+rVV10 in our DFT code (PAW, 480 eV, dipole correction) relaxed up to 6 Å on each side of the interface, and the same atoms of each slab alone, for up to three pairs of endings. The values are those of the pair with the highest work of separation less the cost of its two cuts, which is the potential's less what the bare slabs gain in DFT. Band edges are those of the unstrained bulk crystals in HSE06, plus any spin–orbit shift from r²SCAN in VASP, lined up by the atoms' potentials in each slab's middle, and followed to the interface along any field there.", "check_against_measurements": {"summary": "The valence offsets were compared with published measurements on 103 pairs, whatever face was measured, and the conduction offsets on 40, many of them derived from measured gaps. They were 0.91 and 0.93 eV off (root mean square). Half of the valence offsets were within 0.38 eV, but 19 missed by over 1 eV, and the worst by 3.9 eV. Sorted afterwards, those with a face that is said to be made neutral by a partly filled plane, or with a warning of a field, did no better than predicting no change, and those with a gap of over 6 eV were about 1.2 eV off. The work and the dipole are unchecked. About a fifth of the library was added after this comparison: most of its magnets, ordered alloys and semimetals, every crystal of over 24 atoms, and those with Pr, Nd or a noble gas.", "properties": {"valence offset": {"bar": "missed, with a mean error in a change of 0.92 eV, against a bar of 0.35 and 1.76 for predicting no change", "least_change_taken_as_resolved": "0.95 eV"}, "conduction offset": {"bar": "missed, with a mean error in a change of 0.70 eV, against a bar of 0.35 and 1.42 for predicting no change", "least_change_taken_as_resolved": "0.95 eV"}}}, "known_limit": "Our DFT code often warns that a k-mesh, which is shifted off Γ, lacks the crystal's symmetry. For 107 bulk crystals with that warning, the HSE06 gaps were within 0.1 eV of VASP's. Its effect on the slabs is untested.", "warnings": ["Nothing tests how far the two crystals would react in time, or whether this interface could be grown. Other faces, endings or oxygen contents can give very different values."], "caution": "Some of these results are doubtful; see the notes after them.", "substrate": {"formula": "Cu2GeSe3", "space_group": "Cc", "lattice_lengths_A": [6.754, 11.783, 6.797], "face": "(010)", "cells_in_the_ending": 1, "outer_planes_before_relaxing": "CuGeSe₂, Cu₂Se₂ at 1.9 Å", "on_the_relaxed_bare_face": "each element's outermost atom lies at a depth of 0.0 Å for Se, 0.8 Å for Ge and 0.8 Å for Cu", "hse06_gap_eV": 0.48, "r2scan_rvv10_gap_without_spin_orbit_coupling_eV": 0.08, "spin_orbit_coupling_included": true, "bare_ionisation_energy_eV": 5.32, "bare_electron_affinity_eV": 4.84}, "film": {"formula": "BP", "space_group": "F-43m", "lattice_lengths_A": [4.527, 4.527, 4.527], "face": "(110)", "cells_in_the_ending": 1, "outer_planes_before_relaxing": "BP, BP at 1.6 Å", "on_the_relaxed_bare_face": "each element's outermost atom lies at a depth of 0.0 Å for P and 0.5 Å for B", "note": "The lattice lengths are the unstrained crystal's, and the bare levels the strained film's.", "hse06_gap_eV": 1.95, "r2scan_rvv10_gap_without_spin_orbit_coupling_eV": 1.38, "spin_orbit_coupling_included": false, "bare_ionisation_energy_eV": 6.08, "bare_electron_affinity_eV": 4.13}, "fit": "6 cells of BP(110) on 2 of Cu₂GeSe₃(010), with [1-1-1] along [101], in 86.7 Å² and 264 atoms; the film is strained by +0.3% and −0.6% in the plane and +0.1% along its normal", "values": {"valence_offset_eV": -0.25, "conduction_offset_eV": 1.22, "work_of_separation_J_per_m2": 1.25, "shortest_distance_across_A": 2.04, "interface_dipole_eV": 0.51, "alignment": "straddling (type I), with the lower conduction edge in Cu₂GeSe₃ and the higher valence edge in Cu₂GeSe₃"}, "standard_errors": {}, "definitions": {"valence_offset_eV": "The film's valence edge less the substrate's.", "conduction_offset_eV": "The film's conduction edge less the substrate's.", "work_of_separation_J_per_m2": "The energy to part the interface into two relaxed slabs, with the film still strained.", "shortest_distance_across_A": "The shortest distance between an atom of the substrate and one of the film.", "interface_dipole_eV": "How far joining raises the film's levels against the substrate's, from where a common vacuum level puts them."}, "search": ["the learned potential PET-MAD, with D3's dispersion, relaxed 32 placings, and has a work of separation of 1.33 J/m² for this one", "Cu₂GeSe₃ ends, before relaxing and in one cell of its face, in CuGeSe₂, Cu₂Se₂ at 1.9 Å", "BP ends, before relaxing and in one cell of its face, in BP, BP at 1.6 Å"], "other_endings": [], "bonding": "shortest distance across 2.04 Å (B–Se, the film's atom first); contacts within 1.17 times their covalent radii and 0.7 Å of both atoms' shortest: B–Se 4.6 per nm² at 2.04–2.21 Å, B–Ge 1.2 per nm² at 2.18 Å, P–Cu 2.3 per nm² at 2.21–2.38 Å, B–Cu 1.2 per nm² at 2.22 Å, P–Ge 2.3 per nm² at 2.31–2.53 Å, P–Se 1.2 per nm² at 2.51 Å", "structure": {"cell_A": [[-4.526, 6.421, 0.0], [-8.983, -6.421, 0.0], [0.0, 0.0, 57.6]], "symbols": "Se Se Cu Ge Cu Se Se Cu Ge Cu Se Se Se Se Cu Ge Cu Se Se Cu Ge Cu Se Se Se Se Cu Ge Cu Se Se Cu Ge Cu Se Se Se Se Cu Ge Cu Se Se Cu Ge Cu Se Se Se Se Cu Ge Cu Se Se Cu Ge Cu Se Se Se Se Cu Ge Cu Se Se Cu Ge Cu Se Se Se Se Cu Ge Cu Se Se Cu Ge Cu Se Se Se Se Cu Ge Cu Se Se Cu Ge Cu Se Se B P B P B P B P B P B P B P B P B P B P B P B P B P B P B P B P B P B P B P B P B P B P B P B P B P B P B P B P B P B P B P B P B P B P B P B P B P B P B P B P B P B P B P B P B P B P B P B P B P B P B P B P B P B P B P B P B P B P B P B P B P B P B P B P B P B P B P B P B P B P B P B P B P B P B P B P B P B P B P B P B P B P B P B P", "substrate_atoms": 96, "positions_from_the_learned_potential_A": [[-4.69, 3.98, 6.62], [-2.41, 0.84, 6.53], [-0.51, -0.23, 7.42], [-2.7, 3.0, 7.29], [-3.35, 0.12, 8.62], [-10.21, -2.31, 8.73], [-5.67, 0.87, 8.76], [-7.95, -3.13, 8.7], [-9.09, -6.27, 10.67], [-2.28, 3.2, 10.69], [-4.57, 4.08, 10.69], [-2.38, 0.82, 10.71], [-10.27, -2.38, 12.69], [-5.66, 0.86, 12.69], [-3.39, 0.0, 12.7], [-8.0, -3.07, 12.72], [-0.09, 0.03, 14.61], [-4.59, 4.08, 14.64], [-2.32, 0.86, 14.65], [-2.35, 3.24, 14.68], [-3.51, 0.14, 16.57], [-7.88, -3.21, 16.58], [-10.15, -2.35, 16.59], [-5.77, 0.83, 16.59], [-4.66, 4.04, 18.58], [-2.28, 0.86, 18.59], [-0.01, 0.0, 18.59], [-2.39, 3.35, 18.61], [-3.46, 0.03, 20.5], [-10.19, -2.35, 20.53], [-5.7, 0.86, 20.54], [-7.96, -3.18, 20.57], [-0.13, 0.14, 22.46], [-2.28, 3.21, 22.47], [-4.55, 4.07, 22.48], [-2.4, 0.83, 22.48], [-10.22, -2.3, 24.43], [-5.63, 0.89, 24.46], [-3.36, 0.05, 24.48], [-8.02, -3.15, 24.44], [-4.56, 6.23, 26.71], [-4.48, 3.88, 26.46], [-2.27, 0.75, 26.46], [-2.25, 3.06, 26.23], [-3.82, 0.09, 28.2], [-8.47, -3.11, 28.16], [-10.82, -3.1, 28.65], [-6.16, -0.19, 28.47], [-6.92, -2.44, 6.62], [-9.17, 0.84, 6.53], [-7.26, -0.23, 7.42], [-4.93, -3.42, 7.29], [-10.11, 0.12, 8.62], [-3.46, -2.31, 8.73], [-7.9, -5.55, 8.76], [-5.72, 3.29, 8.7], [-6.86, 0.15, 10.67], [-4.51, -3.22, 10.69], [-6.8, -2.35, 10.69], [-9.14, 0.82, 10.71], [-3.51, -2.38, 12.69], [-7.89, -5.56, 12.69], [-10.15, 0.0, 12.7], [-5.77, 3.35, 12.72], [-6.84, 0.03, 14.61], [-6.81, -2.35, 14.64], [-9.08, 0.86, 14.65], [-4.58, -3.18, 14.68], [-10.26, 0.14, 16.57], [-5.65, 3.21, 16.58], [-3.4, -2.35, 16.59], [-8.0, -5.6, 16.59], [-6.89, -2.38, 18.58], [-9.04, 0.86, 18.59], [-6.77, 0.0, 18.59], [-4.62, -3.07, 18.61], [-10.22, 0.03, 20.5], [-3.44, -2.35, 20.53], [-7.93, -5.56, 20.54], [-5.73, 3.24, 20.57], [-6.88, 0.14, 22.46], [-4.51, -3.21, 22.47], [-6.78, -2.35, 22.48], [-9.15, 0.83, 22.48], [-3.51, -2.31, 24.42], [-7.99, -5.63, 24.55], [-10.2, 0.1, 24.53], [-5.78, 3.4, 24.53], [-7.0, -0.09, 26.11], [-6.94, -2.41, 26.38], [-8.99, 1.09, 26.38], [-4.57, -2.96, 26.47], [-9.65, 1.07, 28.65], [-5.17, 4.43, 28.74], [-3.06, -2.13, 28.18], [-7.53, -5.33, 28.21], [-4.13, -0.21, 50.6], [-2.94, -1.64, 51.07], [-7.81, 3.76, 49.35], [-3.67, 1.11, 49.33], [-4.04, 0.01, 47.72], [-2.92, -1.6, 47.73], [-7.81, 3.76, 46.13], [-3.68, 1.08, 46.13], [-4.05, 0.01, 44.52], [-2.92, -1.6, 44.52], [-7.81, 3.76, 42.92], [-3.68, 1.08, 42.92], [-4.05, 0.01, 41.32], [-2.92, -1.6, 41.32], [-7.81, 3.76, 39.72], [-3.68, 1.08, 39.72], [-4.05, 0.01, 38.11], [-2.92, -1.6, 38.11], [-7.81, 3.76, 36.51], [-3.68, 1.08, 36.51], [-4.04, 0.01, 34.91], [-2.92, -1.6, 34.9], [-7.82, 3.76, 33.29], [-3.67, 1.1, 33.32], [-4.04, 0.04, 31.7], [-2.93, -1.58, 31.68], [-7.87, 3.66, 30.12], [-3.65, 1.26, 30.17], [-8.62, -3.42, 50.6], [-7.43, -4.85, 51.07], [-12.3, 0.55, 49.35], [-8.16, -2.1, 49.33], [-8.54, -3.2, 47.72], [-7.41, -4.81, 47.73], [-12.3, 0.54, 46.13], [-8.17, -2.13, 46.13], [-8.54, -3.2, 44.52], [-7.41, -4.81, 44.52], [-12.3, 0.54, 42.92], [-8.17, -2.13, 42.92], [-8.54, -3.2, 41.32], [-7.41, -4.81, 41.32], [-12.3, 0.54, 39.72], [-8.17, -2.13, 39.72], [-8.54, -3.2, 38.11], [-7.41, -4.81, 38.11], [-12.3, 0.54, 36.51], [-8.17, -2.13, 36.51], [-8.53, -3.2, 34.91], [-7.41, -4.81, 34.9], [-12.32, 0.55, 33.3], [-8.15, -2.13, 33.3], [-8.51, -3.17, 31.66], [-7.42, -4.84, 31.65], [-12.37, 0.37, 30.09], [-8.15, -2.03, 30.05], [-7.13, 0.86, 50.6], [-5.94, -0.57, 51.07], [-6.29, -1.59, 49.35], [-6.67, 2.18, 49.33], [-7.05, 1.08, 47.72], [-5.92, -0.53, 47.73], [-6.29, -1.6, 46.13], [-6.68, 2.15, 46.13], [-7.05, 1.08, 44.52], [-5.92, -0.53, 44.52], [-6.29, -1.6, 42.92], [-6.68, 2.15, 42.92], [-7.05, 1.08, 41.32], [-5.92, -0.53, 41.32], [-6.29, -1.6, 39.72], [-6.68, 2.15, 39.72], [-7.05, 1.08, 38.11], [-5.92, -0.53, 38.11], [-6.29, -1.6, 36.51], [-6.68, 2.15, 36.51], [-7.05, 1.08, 34.92], [-5.92, -0.52, 34.91], [-6.28, -1.59, 33.31], [-6.68, 2.15, 33.31], [-7.05, 1.05, 31.73], [-5.89, -0.53, 31.7], [-6.28, -1.58, 30.08], [-6.64, 2.19, 30.22], [-11.63, -2.35, 50.6], [-10.44, -3.78, 51.07], [-1.8, 1.62, 49.35], [-11.16, -1.03, 49.33], [-11.54, -2.13, 47.72], [-10.42, -3.74, 47.73], [-1.8, 1.61, 46.13], [-11.18, -1.06, 46.13], [-11.54, -2.13, 44.52], [-10.42, -3.74, 44.52], [-1.8, 1.61, 42.92], [-11.18, -1.06, 42.92], [-11.54, -2.13, 41.32], [-10.42, -3.74, 41.32], [-1.8, 1.61, 39.72], [-11.18, -1.06, 39.72], [-11.54, -2.13, 38.11], [-10.42, -3.74, 38.11], [-1.8, 1.61, 36.51], [-11.18, -1.06, 36.51], [-11.55, -2.13, 34.93], [-10.41, -3.73, 34.92], [-1.78, 1.61, 33.34], [-11.17, -1.05, 33.34], [-11.53, -2.18, 31.79], [-10.37, -3.74, 31.77], [-1.78, 1.69, 30.16], [-11.12, -1.18, 30.22], [-10.14, 1.93, 50.6], [-8.95, 0.5, 51.07], [-9.29, -0.52, 49.35], [-5.15, -3.17, 49.33], [-10.06, 2.15, 47.72], [-8.93, 0.54, 47.73], [-9.3, -0.53, 46.13], [-5.16, -3.2, 46.13], [-10.06, 2.15, 44.52], [-8.93, 0.54, 44.52], [-9.3, -0.53, 42.92], [-5.16, -3.2, 42.92], [-10.06, 2.15, 41.32], [-8.93, 0.54, 41.32], [-9.3, -0.53, 39.72], [-5.16, -3.2, 39.72], [-10.06, 2.15, 38.11], [-8.93, 0.54, 38.11], [-9.3, -0.53, 36.51], [-5.16, -3.2, 36.51], [-10.06, 2.15, 34.91], [-8.93, 0.54, 34.92], [-9.29, -0.53, 33.32], [-5.17, -3.2, 33.32], [-10.08, 2.15, 31.73], [-8.94, 0.56, 31.74], [-9.33, -0.47, 30.15], [-5.18, -3.28, 30.09], [-5.65, 5.14, 50.6], [-4.46, 3.71, 51.07], [-4.8, 2.69, 49.35], [-0.66, 0.04, 49.33], [-5.56, 5.36, 47.72], [-4.44, 3.75, 47.73], [-4.81, 2.68, 46.13], [-0.67, 0.01, 46.13], [-5.57, 5.36, 44.52], [-4.44, 3.75, 44.52], [-4.81, 2.68, 42.92], [-0.67, 0.01, 42.92], [-5.57, 5.36, 41.32], [-4.44, 3.75, 41.32], [-4.81, 2.68, 39.72], [-0.67, 0.01, 39.72], [-5.57, 5.36, 38.11], [-4.44, 3.75, 38.11], [-4.81, 2.68, 36.51], [-0.67, 0.01, 36.51], [-5.57, 5.36, 34.92], [-4.44, 3.76, 34.92], [-4.81, 2.69, 33.32], [-0.68, 0.0, 33.33], [-5.59, 5.39, 31.72], [-4.45, 3.79, 31.73], [-4.85, 2.79, 30.13], [-0.73, -0.06, 30.05]], "relaxed_positions_A": [[-4.69, 3.98, 6.62], [-2.41, 0.84, 6.53], [-0.51, -0.23, 7.42], [-2.7, 3.0, 7.29], [-3.35, 0.12, 8.62], [-10.21, -2.31, 8.73], [-5.67, 0.87, 8.76], [-7.95, -3.13, 8.7], [-9.09, -6.27, 10.67], [-2.28, 3.2, 10.69], [-4.57, 4.08, 10.69], [-2.38, 0.82, 10.71], [-10.27, -2.38, 12.69], [-5.66, 0.86, 12.69], [-3.39, 0.0, 12.7], [-8.0, -3.07, 12.72], [-0.09, 0.03, 14.61], [-4.59, 4.08, 14.64], [-2.32, 0.86, 14.65], [-2.35, 3.24, 14.68], [-3.51, 0.14, 16.57], [-7.88, -3.21, 16.58], [-10.15, -2.35, 16.59], [-5.77, 0.83, 16.59], [-4.66, 4.04, 18.58], [-2.28, 0.86, 18.59], [-0.01, 0.0, 18.59], [-2.39, 3.35, 18.61], [-3.46, 0.03, 20.5], [-10.19, -2.35, 20.53], [-5.7, 0.86, 20.54], [-7.96, -3.18, 20.57], [-0.13, 0.14, 22.46], [-2.28, 3.21, 22.47], [-4.55, 4.07, 22.48], [-2.4, 0.83, 22.48], [-10.23, -2.3, 24.43], [-5.63, 0.89, 24.46], [-3.39, 0.04, 24.47], [-8.01, -3.14, 24.45], [-4.52, 6.22, 26.67], [-4.44, 3.87, 26.44], [-2.29, 0.74, 26.46], [-2.19, 3.05, 26.25], [-3.81, 0.08, 28.22], [-8.53, -3.11, 28.14], [-10.89, -3.1, 28.66], [-6.16, -0.16, 28.49], [-6.92, -2.44, 6.62], [-9.17, 0.84, 6.53], [-7.26, -0.23, 7.42], [-4.93, -3.42, 7.29], [-10.11, 0.12, 8.62], [-3.46, -2.31, 8.73], [-7.9, -5.55, 8.76], [-5.72, 3.29, 8.7], [-6.86, 0.15, 10.67], [-4.51, -3.22, 10.69], [-6.8, -2.35, 10.69], [-9.14, 0.82, 10.71], [-3.51, -2.38, 12.69], [-7.89, -5.56, 12.69], [-10.15, 0.0, 12.7], [-5.77, 3.35, 12.72], [-6.84, 0.03, 14.61], [-6.81, -2.35, 14.64], [-9.08, 0.86, 14.65], [-4.58, -3.18, 14.68], [-10.26, 0.14, 16.57], [-5.65, 3.21, 16.58], [-3.4, -2.35, 16.59], [-8.0, -5.6, 16.59], [-6.89, -2.38, 18.58], [-9.04, 0.86, 18.59], [-6.77, 0.0, 18.59], [-4.62, -3.07, 18.61], [-10.22, 0.03, 20.5], [-3.44, -2.35, 20.53], [-7.93, -5.56, 20.54], [-5.73, 3.24, 20.57], [-6.88, 0.14, 22.46], [-4.51, -3.21, 22.47], [-6.78, -2.35, 22.48], [-9.15, 0.83, 22.48], [-3.54, -2.32, 24.44], [-7.99, -5.64, 24.55], [-10.22, 0.1, 24.51], [-5.8, 3.41, 24.52], [-6.95, -0.1, 26.15], [-6.92, -2.43, 26.39], [-8.99, 1.01, 26.38], [-4.56, -3.04, 26.48], [-9.66, 1.08, 28.65], [-5.14, 4.41, 28.71], [-3.06, -2.15, 28.19], [-7.56, -5.32, 28.22], [-4.13, -0.21, 50.62], [-2.94, -1.63, 51.1], [-7.81, 3.76, 49.38], [-3.66, 1.11, 49.35], [-4.04, 0.01, 47.74], [-2.92, -1.59, 47.76], [-7.81, 3.76, 46.15], [-3.68, 1.09, 46.15], [-4.04, 0.02, 44.55], [-2.92, -1.59, 44.55], [-7.81, 3.76, 42.95], [-3.68, 1.09, 42.95], [-4.04, 0.02, 41.34], [-2.92, -1.59, 41.34], [-7.81, 3.76, 39.74], [-3.68, 1.09, 39.74], [-4.04, 0.02, 38.14], [-2.92, -1.59, 38.14], [-7.81, 3.76, 36.54], [-3.68, 1.09, 36.54], [-4.04, 0.02, 34.93], [-2.92, -1.59, 34.92], [-7.82, 3.76, 33.31], [-3.67, 1.1, 33.33], [-4.04, 0.03, 31.73], [-2.93, -1.58, 31.7], [-7.86, 3.68, 30.17], [-3.65, 1.23, 30.21], [-8.62, -3.42, 50.62], [-7.43, -4.84, 51.1], [-12.3, 0.55, 49.38], [-8.16, -2.1, 49.35], [-8.54, -3.2, 47.74], [-7.41, -4.8, 47.76], [-12.3, 0.55, 46.15], [-8.17, -2.13, 46.15], [-8.54, -3.19, 44.55], [-7.41, -4.8, 44.55], [-12.3, 0.55, 42.95], [-8.17, -2.13, 42.95], [-8.54, -3.19, 41.34], [-7.41, -4.8, 41.34], [-12.3, 0.55, 39.74], [-8.17, -2.13, 39.74], [-8.54, -3.19, 38.14], [-7.41, -4.8, 38.14], [-12.3, 0.55, 36.54], [-8.17, -2.13, 36.54], [-8.53, -3.19, 34.93], [-7.41, -4.8, 34.92], [-12.31, 0.55, 33.31], [-8.15, -2.13, 33.31], [-8.51, -3.16, 31.67], [-7.42, -4.83, 31.67], [-12.37, 0.37, 30.11], [-8.15, -2.04, 30.03], [-7.13, 0.86, 50.62], [-5.94, -0.56, 51.1], [-6.29, -1.59, 49.38], [-6.67, 2.18, 49.35], [-7.05, 1.08, 47.74], [-5.92, -0.52, 47.76], [-6.29, -1.59, 46.15], [-6.68, 2.16, 46.15], [-7.05, 1.09, 44.55], [-5.92, -0.52, 44.55], [-6.29, -1.59, 42.95], [-6.68, 2.16, 42.95], [-7.05, 1.09, 41.34], [-5.92, -0.52, 41.34], [-6.29, -1.59, 39.74], [-6.68, 2.16, 39.74], [-7.05, 1.09, 38.14], [-5.92, -0.52, 38.14], [-6.29, -1.59, 36.54], [-6.68, 2.16, 36.54], [-7.05, 1.09, 34.93], [-5.92, -0.52, 34.93], [-6.28, -1.59, 33.33], [-6.68, 2.15, 33.32], [-7.06, 1.03, 31.74], [-5.9, -0.54, 31.71], [-6.28, -1.59, 30.09], [-6.65, 2.18, 30.22], [-11.62, -2.35, 50.62], [-10.44, -3.77, 51.1], [-1.79, 1.62, 49.38], [-11.16, -1.03, 49.35], [-11.54, -2.13, 47.74], [-10.41, -3.73, 47.76], [-1.8, 1.62, 46.15], [-11.17, -1.05, 46.15], [-11.54, -2.12, 44.55], [-10.41, -3.73, 44.55], [-1.8, 1.62, 42.95], [-11.17, -1.05, 42.95], [-11.54, -2.12, 41.34], [-10.41, -3.73, 41.34], [-1.8, 1.62, 39.74], [-11.17, -1.05, 39.74], [-11.54, -2.12, 38.14], [-10.41, -3.73, 38.14], [-1.8, 1.62, 36.54], [-11.17, -1.05, 36.54], [-11.55, -2.12, 34.95], [-10.41, -3.72, 34.94], [-1.78, 1.62, 33.35], [-11.18, -1.05, 33.36], [-11.54, -2.16, 31.81], [-10.37, -3.72, 31.77], [-1.79, 1.7, 30.16], [-11.12, -1.16, 30.24], [-10.14, 1.94, 50.62], [-8.95, 0.51, 51.1], [-9.29, -0.52, 49.38], [-5.15, -3.17, 49.35], [-10.05, 2.15, 47.74], [-8.93, 0.55, 47.76], [-9.3, -0.52, 46.15], [-5.16, -3.2, 46.15], [-10.06, 2.16, 44.55], [-8.93, 0.55, 44.55], [-9.3, -0.52, 42.95], [-5.16, -3.2, 42.95], [-10.06, 2.16, 41.34], [-8.93, 0.55, 41.34], [-9.3, -0.52, 39.74], [-5.16, -3.2, 39.74], [-10.06, 2.16, 38.14], [-8.93, 0.55, 38.14], [-9.3, -0.52, 36.54], [-5.16, -3.2, 36.54], [-10.06, 2.15, 34.93], [-8.92, 0.55, 34.94], [-9.3, -0.53, 33.34], [-5.17, -3.2, 33.33], [-10.09, 2.15, 31.74], [-8.94, 0.55, 31.76], [-9.33, -0.46, 30.15], [-5.17, -3.27, 30.11], [-5.65, 5.15, 50.62], [-4.46, 3.72, 51.1], [-4.8, 2.69, 49.38], [-0.66, 0.04, 49.35], [-5.56, 5.37, 47.74], [-4.44, 3.76, 47.76], [-4.8, 2.69, 46.15], [-0.67, 0.02, 46.15], [-5.56, 5.37, 44.55], [-4.44, 3.76, 44.55], [-4.8, 2.69, 42.95], [-0.67, 0.02, 42.95], [-5.56, 5.37, 41.34], [-4.44, 3.76, 41.34], [-4.8, 2.69, 39.74], [-0.67, 0.02, 39.74], [-5.56, 5.37, 38.14], [-4.44, 3.76, 38.14], [-4.8, 2.69, 36.54], [-0.67, 0.02, 36.54], [-5.57, 5.36, 34.94], [-4.44, 3.76, 34.94], [-4.81, 2.7, 33.33], [-0.68, 0.02, 33.34], [-5.6, 5.4, 31.74], [-4.45, 3.81, 31.73], [-4.86, 2.75, 30.17], [-0.72, -0.06, 30.06]], "largest_force_eV_per_A": 0.031}, "notes_on_the_results": {"warnings": ["The joined cell has rearranged, moving an atom of Cu in Cu₂GeSe₃ by 1.4 Å, and another search could end elsewhere."]}, "run_times": ["structure search with the learned potential PET-MAD and D3 (264 atoms): 836 s on 16 vCPUs (AMD EPYC).", "r²SCAN+rVV10 potentials and edges of a bulk crystal in our DFT code, 2 runs (2 to 12 atoms): 6 to 21 s each on 16 vCPUs (AMD EPYC, Intel Xeon).", "HSE06 band edges of a bulk crystal in our DFT code, 2 runs (2 to 12 atoms): 7 to 28 s each on 16 vCPUs (AMD EPYC, Intel Xeon).", "r²SCAN+rVV10 relaxation of a slab in our DFT code, 3 runs (96 to 264 atoms): 130 to 1,360 s each on 16 vCPUs (Intel Xeon).", "r²SCAN+rVV10 single point of a slab in our DFT code, 3 runs (96 to 264 atoms): 105 to 608 s each on 16 vCPUs (Intel Xeon)."]}